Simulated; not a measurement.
{"material": "Cmce Ga(001) on I4₁/a CaZnF₄(001)", "family": "metals on semiconductors and insulators", "design": {"substrate": "CaZnF4", "film": "Ga", "fit": 1}, "method": "One abrupt interface between two stoichiometric slabs in vacuum, at 0 K, with the film strained to the substrate. Indices are on the axes of each space group's standard setting. Each crystal was relaxed beforehand in r²SCAN+rVV10 in VASP. The learned potential PET-MAD ranked its faces and endings, and with D3 chose the arrangement, and but for magnetic metals and some other magnets set the film's thinning and inner displacements and each slab's far face, which DFT holds as they are. r²SCAN+rVV10 in our DFT code (PAW, 480 eV, dipole correction) relaxed up to 6 Å on each side of the interface, and the same atoms of each slab alone, for up to three pairs of endings. The values are those of the pair with the highest work of separation less the cost of its two cuts, which is the potential's less what the bare slabs gain in DFT. Band edges are those of the unstrained bulk crystals in HSE06, plus any spin–orbit shift from r²SCAN in VASP, lined up by the atoms' potentials in each slab's middle, and followed to the interface along any field there.", "check_against_measurements": {"summary": "The barriers were compared with published measurements on 249 pairs, whatever face was measured and with a pair's two barriers related by its measured gap, and were 0.45 eV off for electrons and 0.53 for holes (root mean square), with the largest misses on wide gaps. Their differences between two substrates under one metal beat predicting none, though for electrons only narrowly without the gaps of over 5 eV, but those between two metals on one substrate didn't: they were 0.44 eV off against 0.38, though 70% of those measured at 0.2 eV or more had the right sign. The works were compared with those of 62 pairs, mostly from liquid drops on ceramics or glass and then raised by 28% (the median by which the solid metals' calculated surface energies exceed their liquids' measured surface tensions), and were 0.76 J/m² too high on average, most of all on nitrides, SiC and diamond, and their differences were worse than predicting none (1.04 against 0.54 J/m²). The dipole is unchecked. Where two metals' barriers were calculated to differ by 0.65 eV or more, the measured difference was typically a third of that, so a ranking of metals is the calculation's, and may not hold in real contacts. The 25 electron barriers that were calculated at 0.6 eV or less, with 1.5 eV or more for holes, were 0.5 eV too low on average. About a fifth of the library was added after this comparison: most of its magnets, ordered alloys and semimetals, every crystal of over 24 atoms, and those with Pr, Nd or a noble gas. Eleven electron barriers with those metals, seven of them Cr's, were then 0.77 eV off, or 0.43 without Cr on BN, which was 2.2 eV too low. Three more were stopped unfinished.", "properties": {"electron barrier": {"bar": "missed, with an error in a change of substrate of 0.63 eV, against a bar of 0.40 and 1.31 for predicting no change", "least_change_taken_as_resolved": "0.65 eV"}, "hole barrier": {"bar": "missed, with an error in a change of substrate of 0.80 eV, against a bar of 0.40 and 1.71 for predicting no change", "least_change_taken_as_resolved": "0.8 eV"}}, "failed": {"a barrier's change between two metals on one substrate": "an error of 0.44 eV, against a bar of 0.40 and 0.38 for predicting no change", "work of separation": "an error in a change of 1.04 J/m², against a bar of 0.45 and 0.54 for predicting no change"}}, "known_limit": "Against measurements of liquid metals on crystals with a gap, this method's works of separation did worse than predicting no change. They are those of ideal, clean faces, and can be many times the measured ones, above all on diamond, SiC and nitrides. Our DFT code often warns that a k-mesh, which is shifted off Γ, lacks the crystal's symmetry. For 107 bulk crystals with that warning, the HSE06 gaps were within 0.1 eV of VASP's. Its effect on the slabs is untested.", "warnings": ["Nothing tests how far the two crystals would react in time, or whether this interface could be grown. Other faces, endings or oxygen contents can give very different values."], "substrate": {"formula": "CaZnF4", "space_group": "I4_1/a", "lattice_lengths_A": [5.239, 5.239, 10.921], "face": "(001)", "cells_in_the_ending": 1, "outer_planes_before_relaxing": "F₂, CaZn at 1.0 Å, F₂ at 2.0 Å, F₂ at 2.7 Å", "on_the_relaxed_bare_face": "each element's outermost atom lies at a depth of 0.0 Å for F, 0.8 Å for Zn and 1.0 Å for Ca", "hse06_gap_eV": 7.82, "r2scan_rvv10_gap_without_spin_orbit_coupling_eV": 6.02, "spin_orbit_coupling_included": true, "bare_ionisation_energy_eV": 10.4, "bare_electron_affinity_eV": 2.58}, "film": {"formula": "Ga", "space_group": "Cmce", "lattice_lengths_A": [4.465, 7.564, 4.483], "face": "(001)", "cells_in_the_ending": 1, "outer_planes_before_relaxing": "Ga, Ga at 0.8 Å, Ga at 2.2 Å, Ga at 3.0 Å", "note": "The lattice lengths are the unstrained crystal's, and the bare levels the strained film's.", "bare_work_function_eV": 4.2}, "fit": "5 cells of Ga(001) on 3 of CaZnF₄(001), with [010] along [110], in 82.4 Å² and 186 atoms; the film is strained by −0.4% and −2.0% in the plane and +1.1% along its normal", "values": {"electron_barrier_eV": 1.3, "hole_barrier_eV": 6.52, "work_of_separation_J_per_m2": 0.3, "shortest_distance_across_A": 2.34, "interface_dipole_eV": 0.32}, "standard_errors": {}, "definitions": {"electron_barrier_eV": "The substrate's conduction edge less the Fermi level.", "hole_barrier_eV": "The Fermi level less the substrate's valence edge.", "work_of_separation_J_per_m2": "The energy to part the interface into two relaxed slabs, with the film still strained.", "shortest_distance_across_A": "The shortest distance between an atom of the substrate and one of the film.", "interface_dipole_eV": "How far joining raises the film's levels against the substrate's, from where a common vacuum level puts them."}, "search": ["the learned potential PET-MAD, with D3's dispersion, relaxed 32 placings, and has a work of separation of 0.46 J/m² for this one", "CaZnF₄ ends, before relaxing and in one cell of its face, in F₂, CaZn at 1.0 Å, F₂ at 2.0 Å, F₂ at 2.7 Å", "Ga ends, before relaxing and in one cell of its face, in Ga, Ga at 0.8 Å, Ga at 2.2 Å, Ga at 3.0 Å"], "other_endings": [], "bonding": "shortest distance across 2.34 Å (Ga–F, the film's atom first); contacts within 1.17 times their covalent radii and 0.7 Å of both atoms' shortest: none", "structure": {"cell_A": [[5.239, 5.239, 0.0], [-10.479, 5.239, 0.0], [0.0, 0.0, 46.08]], "symbols": "F F Ca Zn F F F F Ca Zn F F F F Ca Zn F F F F Ca Zn F F F F Ca Zn F F F F Ca Zn F F F F Ca Zn F F F F Ca Zn F F F F Ca Zn F F F F Ca Zn F F F F Ca Zn F F F F Ca Zn F F F F Ca Zn F F F F Ca Zn F F F F Ca Zn F F F F Ca Zn F F F F Ca Zn F F F F Ca Zn F F F F Ca Zn F F F F Ca Zn F F F F Ca Zn F F Ga Ga Ga Ga Ga Ga Ga Ga Ga Ga Ga Ga Ga Ga Ga Ga Ga Ga Ga Ga Ga Ga Ga Ga Ga Ga Ga Ga Ga Ga Ga Ga Ga Ga Ga Ga Ga Ga Ga Ga Ga Ga Ga Ga Ga Ga Ga Ga Ga Ga Ga Ga Ga Ga Ga Ga Ga Ga Ga Ga", "substrate_atoms": 126, "positions_from_the_learned_potential_A": [[-6.35, 3.94, 6.91], [-4.13, 6.54, 6.91], [-2.62, 7.86, 7.91], [-5.24, 5.24, 7.71], [-1.36, 6.18, 8.76], [-3.89, 9.54, 8.76], [-3.85, 6.95, 9.67], [-6.63, 3.54, 9.67], [-2.62, 5.24, 10.57], [-5.24, 7.86, 10.63], [-4.29, 9.24, 11.58], [-0.95, 6.48, 11.58], [-3.57, 6.51, 12.34], [-6.9, 3.97, 12.34], [-5.24, 5.24, 13.34], [-2.62, 7.86, 13.34], [-3.97, 8.81, 14.34], [-1.27, 6.9, 14.34], [-6.51, 4.28, 15.07], [-3.97, 6.19, 15.07], [-5.24, 7.86, 16.07], [-2.62, 5.24, 16.07], [-1.66, 6.59, 17.07], [-3.57, 9.13, 17.07], [-6.19, 3.89, 17.8], [-4.28, 6.59, 17.8], [-2.62, 7.86, 18.8], [-5.24, 5.24, 18.8], [-1.35, 6.19, 19.8], [-3.89, 9.52, 19.8], [-3.86, 6.88, 20.58], [-6.63, 3.59, 20.6], [-2.63, 5.22, 21.52], [-5.24, 7.85, 21.42], [-4.25, 9.14, 22.49], [-0.98, 6.56, 22.5], [-3.52, 6.38, 23.39], [-6.94, 4.14, 23.45], [-5.25, 5.32, 24.29], [-2.61, 7.87, 24.16], [-4.06, 8.65, 25.14], [-1.18, 7.03, 25.14], [-6.35, 9.18, 6.91], [1.11, 1.3, 6.91], [2.62, 2.62, 7.91], [-0.0, 0.0, 7.71], [-6.59, 6.18, 8.76], [1.35, 4.3, 8.76], [1.39, 1.71, 9.67], [-6.63, 8.78, 9.67], [-7.86, 5.24, 10.57], [-0.0, 2.62, 10.63], [0.95, 4.0, 11.58], [-6.19, 6.48, 11.58], [-8.81, 6.51, 12.34], [3.57, 3.97, 12.34], [0.0, 0.0, 13.34], [2.62, 2.62, 13.34], [1.27, 3.57, 14.34], [-6.51, 6.9, 14.34], [3.97, 4.28, 15.07], [-9.21, 6.19, 15.07], [0.0, 2.62, 16.07], [-7.86, 5.24, 16.07], [-6.9, 6.59, 17.07], [1.66, 3.89, 17.07], [-6.19, 9.13, 17.8], [0.95, 1.35, 17.8], [2.62, 2.62, 18.8], [0.0, 0.0, 18.8], [-6.59, 6.19, 19.8], [1.35, 4.28, 19.8], [1.39, 1.67, 20.6], [-6.64, 8.82, 20.59], [-7.84, 5.26, 21.53], [-0.0, 2.61, 21.48], [0.97, 3.93, 22.54], [-6.16, 6.56, 22.56], [-8.81, 6.43, 23.4], [3.54, 4.02, 23.4], [-5.19, 10.36, 24.2], [2.44, 2.71, 24.25], [1.12, 3.68, 25.22], [-6.72, 6.92, 25.32], [-1.11, 3.94, 6.91], [1.11, 6.54, 6.91], [-2.62, 2.62, 7.91], [-0.0, 5.24, 7.71], [-1.36, 0.94, 8.76], [-3.89, 4.3, 8.76], [1.39, 6.95, 9.67], [-1.39, 3.54, 9.67], [2.62, 5.24, 10.57], [-5.24, 2.62, 10.63], [-4.29, 4.0, 11.58], [-0.95, 1.24, 11.58], [1.66, 6.51, 12.34], [-1.66, 3.97, 12.34], [0.0, 5.24, 13.34], [-2.62, 2.62, 13.34], [-3.97, 3.57, 14.34], [-1.27, 1.66, 14.34], [-1.27, 4.28, 15.07], [1.27, 6.19, 15.07], [-5.24, 2.62, 16.07], [2.62, 5.24, 16.07], [-1.66, 1.35, 17.07], [-3.57, 3.89, 17.07], [-0.95, 3.89, 17.8], [0.95, 6.59, 17.8], [-2.62, 2.62, 18.8], [0.0, 5.24, 18.8], [-1.35, 0.95, 19.8], [-3.89, 4.28, 19.8], [1.4, 6.91, 20.61], [-1.39, 3.57, 20.6], [2.62, 5.24, 21.53], [-5.23, 2.65, 21.46], [-4.32, 3.95, 22.58], [-0.95, 1.3, 22.55], [1.67, 6.47, 23.42], [-1.66, 4.0, 23.39], [-0.05, 5.31, 24.22], [-2.55, 2.58, 24.28], [-3.77, 3.76, 25.28], [-1.33, 1.39, 25.23], [-3.84, 8.85, 39.14], [-5.67, 7.16, 39.17], [-8.46, 5.31, 37.14], [-6.75, 6.97, 36.57], [-4.2, 9.45, 34.93], [-5.85, 7.82, 34.18], [-8.47, 5.2, 32.7], [-6.81, 6.83, 31.91], [-4.07, 9.58, 30.26], [-5.73, 7.85, 29.59], [-9.16, 5.42, 27.73], [-7.3, 7.03, 27.5], [-4.89, 4.65, 39.14], [-1.48, 8.21, 39.17], [-4.27, 6.36, 37.14], [-2.56, 8.02, 36.57], [-5.24, 5.26, 34.93], [-6.9, 3.63, 34.18], [-4.28, 6.24, 32.7], [-2.65, 7.89, 31.93], [-5.15, 5.35, 30.33], [-6.76, 3.6, 29.77], [-4.68, 6.25, 27.81], [-3.27, 8.29, 27.76], [-0.7, 5.7, 39.14], [-2.53, 4.02, 39.17], [-0.08, 7.4, 37.14], [-3.61, 3.83, 36.57], [-1.05, 6.31, 34.93], [-2.71, 4.67, 34.18], [-0.09, 7.29, 32.7], [-3.69, 3.71, 31.94], [-0.87, 6.37, 30.31], [-2.66, 4.78, 29.69], [-0.76, 7.41, 27.67], [-4.14, 3.82, 27.49], [-1.75, 1.51, 39.14], [1.66, 5.06, 39.17], [-1.12, 3.21, 37.14], [0.58, 4.88, 36.57], [-2.1, 2.12, 34.93], [1.48, 5.72, 34.18], [-1.14, 3.1, 32.7], [0.52, 4.73, 31.96], [-2.02, 2.23, 30.39], [1.66, 5.69, 29.76], [-1.61, 3.21, 27.95], [-0.03, 5.08, 27.87], [2.44, 2.56, 39.14], [0.62, 0.87, 39.17], [3.07, 4.26, 37.14], [-0.47, 0.69, 36.57], [2.09, 3.17, 34.93], [0.43, 1.53, 34.18], [3.05, 4.15, 32.7], [-0.52, 0.54, 31.91], [2.27, 3.22, 30.34], [0.48, 1.66, 29.69], [2.52, 4.2, 27.77], [-1.15, 0.87, 27.46]], "relaxed_positions_A": [[-6.35, 3.94, 6.91], [-4.13, 6.54, 6.91], [-2.62, 7.86, 7.91], [-5.24, 5.24, 7.71], [-1.36, 6.18, 8.76], [-3.89, 9.54, 8.76], [-3.85, 6.95, 9.67], [-6.63, 3.54, 9.67], [-2.62, 5.24, 10.57], [-5.24, 7.86, 10.63], [-4.29, 9.24, 11.58], [-0.95, 6.48, 11.58], [-3.57, 6.51, 12.34], [-6.9, 3.97, 12.34], [-5.24, 5.24, 13.34], [-2.62, 7.86, 13.34], [-3.97, 8.81, 14.34], [-1.27, 6.9, 14.34], [-6.51, 4.28, 15.07], [-3.97, 6.19, 15.07], [-5.24, 7.86, 16.07], [-2.62, 5.24, 16.07], [-1.66, 6.59, 17.07], [-3.57, 9.13, 17.07], [-6.19, 3.89, 17.8], [-4.28, 6.59, 17.8], [-2.62, 7.86, 18.8], [-5.24, 5.24, 18.8], [-1.35, 6.19, 19.8], [-3.89, 9.52, 19.8], [-3.87, 6.89, 20.54], [-6.62, 3.58, 20.57], [-2.64, 5.21, 21.56], [-5.25, 7.85, 21.47], [-4.32, 9.23, 22.43], [-0.95, 6.49, 22.44], [-3.54, 6.43, 23.35], [-6.98, 4.09, 23.43], [-5.27, 5.31, 24.26], [-2.64, 7.85, 24.32], [-4.19, 8.62, 25.07], [-1.18, 6.97, 25.1], [-6.35, 9.18, 6.91], [1.11, 1.3, 6.91], [2.62, 2.62, 7.91], [-0.0, 0.0, 7.71], [-6.59, 6.18, 8.76], [1.35, 4.3, 8.76], [1.39, 1.71, 9.67], [-6.63, 8.78, 9.67], [-7.86, 5.24, 10.57], [-0.0, 2.62, 10.63], [0.95, 4.0, 11.58], [-6.19, 6.48, 11.58], [-8.81, 6.51, 12.34], [3.57, 3.97, 12.34], [0.0, 0.0, 13.34], [2.62, 2.62, 13.34], [1.27, 3.57, 14.34], [-6.51, 6.9, 14.34], [3.97, 4.28, 15.07], [-9.21, 6.19, 15.07], [0.0, 2.62, 16.07], [-7.86, 5.24, 16.07], [-6.9, 6.59, 17.07], [1.66, 3.89, 17.07], [-6.19, 9.13, 17.8], [0.95, 1.35, 17.8], [2.62, 2.62, 18.8], [0.0, 0.0, 18.8], [-6.59, 6.19, 19.8], [1.35, 4.28, 19.8], [1.37, 1.67, 20.56], [-6.63, 8.82, 20.55], [-7.86, 5.26, 21.57], [-0.01, 2.61, 21.52], [0.88, 4.03, 22.45], [-6.16, 6.51, 22.49], [-8.84, 6.49, 23.37], [3.5, 3.98, 23.39], [-5.22, 10.39, 24.2], [2.5, 2.66, 24.42], [1.06, 3.64, 25.14], [-6.68, 6.79, 25.25], [-1.11, 3.94, 6.91], [1.11, 6.54, 6.91], [-2.62, 2.62, 7.91], [-0.0, 5.24, 7.71], [-1.36, 0.94, 8.76], [-3.89, 4.3, 8.76], [1.39, 6.95, 9.67], [-1.39, 3.54, 9.67], [2.62, 5.24, 10.57], [-5.24, 2.62, 10.63], [-4.29, 4.0, 11.58], [-0.95, 1.24, 11.58], [1.66, 6.51, 12.34], [-1.66, 3.97, 12.34], [0.0, 5.24, 13.34], [-2.62, 2.62, 13.34], [-3.97, 3.57, 14.34], [-1.27, 1.66, 14.34], [-1.27, 4.28, 15.07], [1.27, 6.19, 15.07], [-5.24, 2.62, 16.07], [2.62, 5.24, 16.07], [-1.66, 1.35, 17.07], [-3.57, 3.89, 17.07], [-0.95, 3.89, 17.8], [0.95, 6.59, 17.8], [-2.62, 2.62, 18.8], [0.0, 5.24, 18.8], [-1.35, 0.95, 19.8], [-3.89, 4.28, 19.8], [1.38, 6.91, 20.56], [-1.38, 3.56, 20.56], [2.61, 5.25, 21.57], [-5.24, 2.63, 21.5], [-4.38, 4.02, 22.5], [-0.92, 1.22, 22.49], [1.65, 6.54, 23.38], [-1.7, 3.95, 23.38], [-0.05, 5.28, 24.19], [-2.6, 2.6, 24.44], [-3.88, 3.78, 25.23], [-1.38, 1.34, 25.18], [-3.74, 8.83, 39.15], [-5.56, 7.14, 39.19], [-8.35, 5.29, 37.15], [-6.64, 6.95, 36.58], [-4.09, 9.43, 34.94], [-5.74, 7.8, 34.19], [-8.36, 5.17, 32.71], [-6.77, 6.87, 31.91], [-4.01, 9.61, 30.27], [-5.68, 7.89, 29.65], [-9.09, 5.35, 27.72], [-7.28, 7.02, 27.64], [-4.78, 4.63, 39.15], [-1.37, 8.19, 39.19], [-4.16, 6.34, 37.15], [-2.45, 8.0, 36.58], [-5.14, 5.24, 34.94], [-6.79, 3.6, 34.19], [-4.17, 6.22, 32.71], [-2.58, 7.9, 31.91], [-5.08, 5.41, 30.38], [-6.68, 3.68, 29.76], [-4.68, 6.24, 27.87], [-3.22, 8.23, 27.81], [-0.59, 5.68, 39.15], [-2.42, 4.0, 39.19], [0.03, 7.38, 37.15], [-3.5, 3.81, 36.58], [-0.94, 6.29, 34.94], [-2.6, 4.65, 34.19], [0.02, 7.27, 32.71], [-3.63, 3.73, 31.92], [-0.85, 6.44, 30.34], [-2.58, 4.79, 29.7], [-0.69, 7.4, 27.76], [-4.14, 3.84, 27.55], [-1.64, 1.49, 39.15], [1.77, 5.04, 39.19], [-1.02, 3.19, 37.15], [0.69, 4.86, 36.58], [-1.99, 2.1, 34.94], [1.59, 5.7, 34.19], [-1.03, 3.08, 32.71], [0.57, 4.76, 31.92], [-1.94, 2.27, 30.37], [1.71, 5.76, 29.74], [-1.63, 3.18, 27.89], [-0.05, 5.05, 27.91], [2.55, 2.54, 39.15], [0.72, 0.85, 39.19], [3.17, 4.24, 37.15], [-0.36, 0.67, 36.58], [2.2, 3.14, 34.94], [0.54, 1.51, 34.19], [3.16, 4.13, 32.71], [-0.47, 0.57, 31.89], [2.27, 3.29, 30.37], [0.58, 1.65, 29.68], [2.56, 4.17, 27.82], [-1.09, 0.83, 27.57]], "largest_force_eV_per_A": 0.019}, "run_times": ["structure search with the learned potential PET-MAD and D3 (186 atoms): 518 s on 16 vCPUs (AMD EPYC).", "r²SCAN+rVV10 potentials and edges of a bulk crystal in our DFT code (12 atoms): 9 s on 16 vCPUs (AMD EPYC).", "HSE06 band edges of a bulk crystal in our DFT code (12 atoms): 11 s on 16 vCPUs (AMD EPYC).", "r²SCAN+rVV10 relaxation of a slab in our DFT code, 3 runs (60 to 186 atoms): 35 to 535 s each on 16 vCPUs (AMD EPYC).", "r²SCAN+rVV10 single point of a slab in our DFT code (186 atoms): 471 s on 60 vCPUs (Intel Xeon).", "r²SCAN+rVV10 single point of a slab in our DFT code, 2 runs (60 to 126 atoms): 118 to 178 s each on 16 vCPUs (AMD EPYC, Intel Xeon)."]}